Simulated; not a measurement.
{"material": "P6₃22 CaTa₄O₁₁(10-12) on I4/m Ba₂CaWO₆(112)", "family": "junctions of semiconductors and insulators", "design": {"substrate": "Ba2CaWO6", "film": "CaTa4O11", "fit": 1}, "method": "One abrupt interface between two stoichiometric slabs in vacuum, at 0 K, with the film strained to the substrate. Indices are on the axes of each space group's standard setting. Each crystal was relaxed beforehand in r²SCAN+rVV10 in VASP. The learned potential PET-MAD ranked its faces and endings, and with D3 chose the arrangement, and but for magnetic metals and some other magnets set the film's thinning and inner displacements and each slab's far face, which DFT holds as they are. r²SCAN+rVV10 in our DFT code (PAW, 480 eV, dipole correction) relaxed up to 6 Å on each side of the interface, and the same atoms of each slab alone, for up to three pairs of endings. The values are those of the pair with the highest work of separation less the cost of its two cuts, which is the potential's less what the bare slabs gain in DFT. Band edges are those of the unstrained bulk crystals in HSE06, plus any spin–orbit shift from r²SCAN in VASP, lined up by the atoms' potentials in each slab's middle, and followed to the interface along any field there.", "check_against_measurements": {"summary": "The valence offsets were compared with published measurements on 103 pairs, whatever face was measured, and the conduction offsets on 40, many of them derived from measured gaps. They were 0.91 and 0.93 eV off (root mean square). Half of the valence offsets were within 0.38 eV, but 19 missed by over 1 eV, and the worst by 3.9 eV. Sorted afterwards, those with a face that is said to be made neutral by a partly filled plane, or with a warning of a field, did no better than predicting no change, and those with a gap of over 6 eV were about 1.2 eV off. The work and the dipole are unchecked. About a fifth of the library was added after this comparison: most of its magnets, ordered alloys and semimetals, every crystal of over 24 atoms, and those with Pr, Nd or a noble gas.", "properties": {"valence offset": {"bar": "missed, with a mean error in a change of 0.92 eV, against a bar of 0.35 and 1.76 for predicting no change", "least_change_taken_as_resolved": "0.95 eV"}, "conduction offset": {"bar": "missed, with a mean error in a change of 0.70 eV, against a bar of 0.35 and 1.42 for predicting no change", "least_change_taken_as_resolved": "0.95 eV"}}}, "known_limit": "Our DFT code often warns that a k-mesh, which is shifted off Γ, lacks the crystal's symmetry. For 107 bulk crystals with that warning, the HSE06 gaps were within 0.1 eV of VASP's. Its effect on the slabs is untested.", "warnings": ["Only those faces of CaTa₄O₁₁ that have small cells were tried, so it may have one of lower energy.", "Nothing tests how far the two crystals would react in time, or whether this interface could be grown. Other faces, endings or oxygen contents can give very different values."], "caution": "Some of these results are doubtful; see the notes after them.", "substrate": {"formula": "Ba2CaWO6", "space_group": "I4/m", "lattice_lengths_A": [5.925, 5.925, 8.382], "face": "(112)", "cells_in_the_ending": 1, "outer_planes_before_relaxing": "O₂, Ba₂CaWO₂ at 1.6 Å, O₄ at 3.1 Å (the cut goes through a plane of O₄, and leaves it partly filled, with O₂)", "on_the_relaxed_bare_face": "each element's outermost atom lies at a depth of 0.0 Å for O, 0.9 Å for Ca, 1.0 Å for Ba and 1.3 Å for W", "hse06_gap_eV": 4.25, "r2scan_rvv10_gap_without_spin_orbit_coupling_eV": 3.27, "spin_orbit_coupling_included": true, "bare_ionisation_energy_eV": 7.08, "bare_electron_affinity_eV": 2.83}, "film": {"formula": "CaTa4O11", "space_group": "P6_322", "lattice_lengths_A": [6.202, 6.202, 12.276], "face": "(10-12)", "cells_in_the_ending": 1, "outer_planes_before_relaxing": "Ta₂O₂, O₆ at 0.6 Å, CaTaO at 1.0 Å, Ta₂O₃ at 1.6 Å", "on_the_relaxed_bare_face": "each element's outermost atom lies at a depth of 0.0 Å for O, 0.8 Å for Ta and 1.4 Å for Ca", "note": "The lattice lengths are the unstrained crystal's, and the bare levels the strained film's.", "hse06_gap_eV": 4.95, "r2scan_rvv10_gap_without_spin_orbit_coupling_eV": 4.12, "spin_orbit_coupling_included": true, "bare_ionisation_energy_eV": 8.06, "bare_electron_affinity_eV": 3.11}, "fit": "1 cell of CaTa₄O₁₁(10-12) on 2 of Ba₂CaWO₆(112), with [1-210] along [11-1], in 99.3 Å² and 300 atoms; the film is strained by +2.7% and −4.5% in the plane and +1.0% along its normal", "values": {"valence_offset_eV": 0.47, "conduction_offset_eV": 1.18, "work_of_separation_J_per_m2": 1.76, "shortest_distance_across_A": 1.86, "interface_dipole_eV": 1.46, "alignment": "staggered (type II), with the lower conduction edge in Ba₂CaWO₆ and the higher valence edge in CaTa₄O₁₁"}, "standard_errors": {}, "definitions": {"valence_offset_eV": "The film's valence edge less the substrate's.", "conduction_offset_eV": "The film's conduction edge less the substrate's.", "work_of_separation_J_per_m2": "The energy to part the interface into two relaxed slabs, with the film still strained.", "shortest_distance_across_A": "The shortest distance between an atom of the substrate and one of the film.", "interface_dipole_eV": "How far joining raises the film's levels against the substrate's, from where a common vacuum level puts them."}, "search": ["the learned potential PET-MAD, with D3's dispersion, relaxed 64 placings of 2 pairs of endings, and has a work of separation of 1.77 J/m² for this one", "Ba₂CaWO₆ ends, before relaxing and in one cell of its face, in O₂, Ba₂CaWO₂ at 1.6 Å, O₄ at 3.1 Å (the cut goes through a plane of O₄, and leaves it partly filled, with O₂)", "CaTa₄O₁₁ ends, before relaxing and in one cell of its face, in Ta₂O₂, O₆ at 0.6 Å, CaTaO at 1.0 Å, Ta₂O₃ at 1.6 Å", "CaTa₄O₁₁ is chiral, and the search may have laid it in either hand"], "other_endings": ["in the same DFT with Ba₂CaWO₆ ending in O₂, Ba₂CaWO₂ at 1.4 Å, O₄ at 2.8 Å (the cut goes through a plane of O₄, and leaves it partly filled, with O₂), which ranks 0.10 J/m² behind: valence offset −0.65 eV, conduction offset +0.06 eV, dipole +0.89 eV and work of separation 1.62 J/m², with a bare ionisation energy of 6.52 eV for Ba₂CaWO₆ and Ta–O nearest across (its joined cell's furthest atom, of O, moved 2.60 Å; less sure, for a rearranged joined cell, a rearranged bare slab and the start of a reaction or of mixing)"], "bonding": "shortest distance across 1.86 Å (Ta–O, the film's atom first); contacts within 1.17 times their covalent radii and 0.7 Å of both atoms' shortest: Ta–O 3.0 per nm² at 1.86–2.18 Å, O–Ca 2.0 per nm² at 2.38–2.39 Å, O–Ba 7.0 per nm² at 2.46–2.92 Å, Ca–O 1.0 per nm² at 2.51 Å", "structure": {"cell_A": [[5.926, 0.0, 0.0], [0.0, 16.758, 0.0], [0.0, 0.0, 56.0]], "symbols": "O O O Ba Ba Ca W O O O O O O Ba Ba Ca W O O O O O O Ba Ba Ca W O O O O O O Ba Ba Ca W O O O O O O Ba Ba Ca W O O O O O O Ba Ba Ca W O O O O O O Ba Ba Ca W O O O O O O Ba Ba Ca W O O O O O O Ba Ba Ca W O O O O O O Ba Ba Ca W O O O O O O Ba Ba Ca W O O O O O O Ba Ba Ca W O O O O O O Ba Ba Ca W O O O O O O Ba Ba Ca W O O O O O Ta Ta O O O O O O Ca Ta O O Ta Ta O O O O Ca Ta O O O O O O Ta Ta O O O O Ta Ta O O O O O O Ca Ta O O Ta Ta O O O O Ca Ta O O O O O O Ta Ta O O O O Ta Ta O O O O O O Ca Ta O O Ta Ta O O O O Ca Ta O O O O O O Ta Ta O O O O Ta Ta O O O O O O Ca Ta O O Ta Ta O O O O Ca Ta O O O O O O Ta Ta O O O O Ta Ta O O O O O O Ca Ta O O Ta Ta O O O O Ca Ta O O O O O O Ta Ta O O", "substrate_atoms": 140, "positions_from_the_learned_potential_A": [[2.26, 16.75, 7.41], [4.61, 4.2, 7.45], [0.14, 2.3, 8.59], [3.06, 6.35, 8.44], [3.06, 2.01, 8.43], [0.29, 8.37, 8.33], [5.86, 4.18, 8.76], [0.15, 6.07, 8.61], [4.9, 4.18, 10.27], [1.76, 4.17, 9.37], [4.31, 8.37, 10.06], [1.52, 0.03, 10.23], [2.95, 6.45, 11.45], [5.92, 1.96, 11.57], [0.0, 6.4, 11.57], [2.94, 4.19, 11.45], [2.96, 8.37, 11.44], [3.02, 1.92, 11.5], [1.61, 8.38, 12.84], [4.33, 8.32, 12.84], [1.36, 4.19, 13.09], [4.57, 4.24, 13.09], [5.89, 2.27, 14.41], [2.97, 6.28, 14.45], [2.97, 2.09, 14.45], [0.0, -0.0, 14.45], [0.0, 4.19, 14.45], [0.04, 6.11, 14.49], [4.57, 4.19, 15.81], [1.36, 4.14, 15.81], [4.32, -0.0, 16.05], [1.61, 0.05, 16.05], [2.93, 6.46, 17.37], [0.0, 2.09, 17.41], [0.0, 6.28, 17.41], [2.97, 4.19, 17.41], [2.97, -0.0, 17.41], [3.0, 1.92, 17.45], [1.61, -0.0, 18.77], [4.32, 8.32, 18.77], [1.36, 4.19, 19.02], [4.57, 4.24, 19.02], [5.89, 2.27, 20.34], [2.96, 6.28, 20.37], [2.96, 2.09, 20.37], [0.0, -0.0, 20.37], [0.0, 4.19, 20.37], [0.04, 6.11, 20.41], [4.57, 4.19, 21.73], [1.36, 4.14, 21.73], [4.32, -0.0, 21.98], [1.61, 0.05, 21.98], [2.89, 6.51, 23.3], [0.02, 1.99, 23.24], [0.02, 6.39, 23.12], [2.96, 4.23, 23.42], [2.94, 0.02, 23.37], [3.07, 1.92, 23.36], [1.46, 0.01, 24.6], [4.37, 8.46, 24.65], [1.3, 3.77, 24.86], [4.09, 4.4, 25.56], [5.55, 2.28, 26.03], [2.69, 6.28, 26.94], [2.93, 2.07, 26.46], [5.79, 0.03, 26.34], [5.86, 4.18, 26.05], [0.31, 5.98, 25.61], [0.45, 4.3, 27.74], [4.96, 7.13, 27.72], [2.26, 8.37, 7.41], [4.61, 12.57, 7.45], [0.14, 10.68, 8.59], [3.06, 14.73, 8.44], [3.06, 10.39, 8.43], [0.29, 16.75, 8.33], [5.86, 12.56, 8.76], [0.15, 14.44, 8.61], [4.9, 12.56, 10.27], [1.76, 12.55, 9.37], [4.31, 16.75, 10.06], [1.52, 8.41, 10.23], [2.95, 14.83, 11.45], [5.92, 10.34, 11.57], [0.0, 14.78, 11.57], [2.94, 12.56, 11.45], [2.96, 16.75, 11.44], [3.02, 10.3, 11.5], [1.61, 16.76, 12.84], [4.33, 16.7, 12.84], [1.36, 12.57, 13.09], [4.57, 12.62, 13.09], [5.89, 10.65, 14.41], [2.97, 14.66, 14.45], [2.97, 10.47, 14.45], [0.0, 8.38, 14.45], [0.0, 12.57, 14.45], [0.04, 14.49, 14.49], [4.57, 12.57, 15.81], [1.36, 12.51, 15.81], [4.32, 8.38, 16.05], [1.61, 8.43, 16.05], [2.93, 14.84, 17.37], [0.0, 10.47, 17.41], [0.0, 14.66, 17.41], [2.97, 12.57, 17.41], [2.97, 8.38, 17.41], [3.0, 10.3, 17.45], [1.61, 8.38, 18.77], [4.32, 16.7, 18.77], [1.36, 12.57, 19.02], [4.57, 12.62, 19.02], [5.89, 10.65, 20.34], [2.96, 14.66, 20.37], [2.96, 10.47, 20.37], [0.0, 8.38, 20.37], [0.0, 12.57, 20.37], [0.04, 14.49, 20.41], [4.57, 12.57, 21.73], [1.36, 12.51, 21.73], [4.32, 8.38, 21.98], [1.61, 8.43, 21.98], [2.94, 14.83, 23.31], [0.0, 10.39, 23.19], [0.0, 14.77, 23.25], [2.98, 12.55, 23.35], [2.98, 8.42, 23.37], [3.04, 10.34, 23.18], [1.69, 8.63, 24.74], [4.17, 16.68, 24.81], [1.11, 12.48, 24.72], [4.16, 12.44, 25.46], [5.77, 10.7, 26.45], [2.96, 14.66, 26.38], [2.95, 10.33, 26.74], [0.03, 8.27, 26.12], [0.01, 12.54, 26.14], [5.68, 14.42, 26.11], [1.15, 12.76, 27.59], [1.75, 16.68, 27.52], [1.69, 8.25, 48.59], [4.5, 14.32, 48.08], [0.12, 8.7, 47.77], [1.0, 0.43, 47.73], [3.54, 2.96, 47.88], [5.3, 0.14, 48.51], [2.48, 5.69, 47.73], [3.02, 11.18, 47.66], [2.71, 16.53, 48.04], [4.29, 8.07, 48.08], [4.9, 12.35, 47.15], [2.19, 3.88, 47.16], [0.96, 2.23, 47.21], [0.29, 10.4, 47.07], [2.83, 7.42, 46.9], [4.23, 15.7, 47.0], [0.62, 7.54, 46.45], [0.43, 15.99, 46.45], [0.36, 4.6, 46.39], [1.06, 12.73, 46.11], [4.91, 2.65, 45.91], [2.12, 11.04, 46.11], [4.32, 6.66, 45.85], [2.68, 14.96, 45.89], [2.92, 3.76, 45.47], [2.61, 9.08, 45.86], [4.98, 14.3, 45.55], [3.59, 12.02, 45.29], [1.02, 14.45, 45.17], [0.08, 6.04, 45.18], [4.38, 0.35, 45.25], [2.06, 6.39, 45.13], [4.91, 4.69, 44.22], [1.44, 10.84, 44.06], [2.99, 5.09, 43.94], [3.98, 13.45, 44.0], [0.61, 15.87, 43.83], [2.03, 13.68, 43.66], [5.54, 2.1, 43.64], [0.03, 7.23, 43.57], [5.71, 13.0, 43.48], [1.22, 4.61, 43.55], [1.97, 8.66, 43.32], [4.94, 0.17, 43.39], [4.01, 15.17, 43.1], [3.39, 6.55, 42.82], [5.7, 3.71, 42.57], [1.25, 12.09, 42.57], [3.53, 3.71, 42.57], [3.42, 12.09, 42.57], [3.39, 0.87, 42.32], [4.01, 9.01, 42.04], [2.0, 15.65, 41.88], [4.96, 7.27, 41.87], [1.26, 2.86, 41.57], [5.69, 11.21, 41.59], [5.92, 0.21, 41.55], [5.54, 5.38, 41.53], [2.0, 10.53, 41.51], [0.59, 8.36, 41.28], [3.91, 10.77, 41.1], [3.04, 2.39, 41.11], [1.4, 13.38, 41.09], [4.96, 2.83, 40.91], [1.99, 0.96, 40.15], [4.37, 7.16, 39.98], [0.08, 1.4, 39.96], [0.95, 9.77, 39.96], [3.55, 12.19, 39.79], [4.96, 10.01, 39.55], [2.58, 15.16, 39.54], [2.96, 3.57, 39.51], [2.73, 9.33, 39.47], [4.23, 0.92, 39.5], [4.96, 4.89, 39.19], [1.99, 13.28, 39.2], [1.05, 11.53, 39.02], [0.42, 2.91, 38.74], [2.74, 0.08, 38.49], [4.22, 8.46, 38.49], [0.56, 0.08, 38.49], [0.46, 8.45, 38.49], [0.42, 13.99, 38.23], [1.05, 5.38, 37.96], [4.96, 12.02, 37.79], [1.99, 3.64, 37.78], [4.22, 15.98, 37.48], [2.73, 7.58, 37.51], [2.96, 13.34, 37.47], [2.58, 1.75, 37.44], [4.96, 6.9, 37.43], [3.55, 4.72, 37.19], [0.95, 7.14, 37.02], [0.08, 15.52, 37.03], [4.37, 9.75, 37.0], [1.99, 15.95, 36.83], [4.96, 14.09, 36.06], [1.4, 3.53, 35.89], [3.04, 14.52, 35.87], [3.91, 6.14, 35.88], [0.59, 8.56, 35.71], [2.0, 6.38, 35.47], [5.54, 11.53, 35.45], [5.92, 16.69, 35.43], [5.69, 5.7, 35.39], [1.27, 14.04, 35.41], [2.0, 1.26, 35.11], [4.96, 9.64, 35.12], [4.01, 7.9, 34.94], [3.39, 16.04, 34.66], [5.7, 13.2, 34.41], [1.25, 4.82, 34.41], [3.53, 13.2, 34.41], [3.42, 4.82, 34.41], [3.39, 10.36, 34.15], [4.04, 1.67, 33.89], [1.96, 8.29, 33.72], [4.98, 16.71, 33.65], [1.24, 12.34, 33.41], [5.71, 3.87, 33.47], [5.92, 9.67, 33.41], [5.52, 14.8, 33.35], [2.03, 3.23, 33.4], [0.66, 1.02, 33.16], [3.95, 3.4, 32.96], [3.01, 11.84, 32.99], [1.45, 6.07, 32.92], [4.91, 12.28, 32.73], [1.95, 10.42, 31.99], [4.66, 16.58, 31.75], [0.03, 10.83, 31.77], [1.03, 2.44, 31.87], [3.61, 4.87, 31.7], [5.02, 2.65, 31.4], [2.56, 7.79, 31.21], [2.86, 12.95, 31.29], [2.8, 2.03, 31.39], [4.16, 10.29, 31.37], [4.79, 14.25, 30.99], [2.08, 5.81, 30.97], [1.08, 4.16, 30.9], [0.28, 12.26, 30.53], [2.69, 9.49, 30.35], [4.3, 1.16, 30.15], [0.53, 9.45, 30.38], [0.55, 1.23, 30.28], [0.24, 6.52, 30.23], [0.85, 14.64, 29.76], [4.94, 4.47, 29.75], [1.99, 12.93, 29.57], [4.07, 9.02, 29.12], [2.84, 16.66, 29.95], [2.96, 5.71, 29.34], [2.41, 11.08, 29.2], [5.15, 16.71, 28.66], [3.43, 13.8, 28.82], [1.12, 16.44, 29.26], [5.77, 7.98, 29.15], [3.97, 2.47, 28.88], [1.37, 8.42, 28.12]], "relaxed_positions_A": [[2.26, 16.75, 7.41], [4.61, 4.2, 7.45], [0.14, 2.3, 8.59], [3.06, 6.35, 8.44], [3.06, 2.01, 8.43], [0.29, 8.37, 8.33], [5.86, 4.18, 8.76], [0.15, 6.07, 8.61], [4.9, 4.18, 10.27], [1.76, 4.17, 9.37], [4.31, 8.37, 10.06], [1.52, 0.03, 10.23], [2.95, 6.45, 11.45], [5.92, 1.96, 11.57], [0.0, 6.4, 11.57], [2.94, 4.19, 11.45], [2.96, 8.37, 11.44], [3.02, 1.92, 11.5], [1.61, 8.38, 12.84], [4.33, 8.32, 12.84], [1.36, 4.19, 13.09], [4.57, 4.24, 13.09], [5.89, 2.27, 14.41], [2.97, 6.28, 14.45], [2.97, 2.09, 14.45], [0.0, 0.0, 14.45], [0.0, 4.19, 14.45], [0.04, 6.11, 14.49], [4.57, 4.19, 15.81], [1.36, 4.14, 15.81], [4.32, 0.0, 16.05], [1.61, 0.05, 16.05], [2.93, 6.46, 17.37], [0.0, 2.09, 17.41], [0.0, 6.28, 17.41], [2.97, 4.19, 17.41], [2.97, 0.0, 17.41], [3.0, 1.92, 17.45], [1.61, 0.0, 18.77], [4.32, 8.32, 18.77], [1.36, 4.19, 19.02], [4.57, 4.24, 19.02], [5.89, 2.27, 20.34], [2.96, 6.28, 20.37], [2.96, 2.09, 20.37], [0.0, 0.0, 20.37], [0.0, 4.19, 20.37], [0.04, 6.11, 20.41], [4.57, 4.19, 21.73], [1.36, 4.14, 21.73], [4.32, 0.0, 21.98], [1.61, 0.05, 21.98], [2.89, 6.51, 23.28], [0.02, 1.98, 23.24], [0.02, 6.4, 23.13], [2.96, 4.23, 23.43], [2.94, 0.02, 23.38], [3.07, 1.92, 23.34], [1.46, 0.02, 24.6], [4.37, 8.44, 24.65], [1.28, 3.76, 24.84], [4.08, 4.41, 25.56], [5.53, 2.29, 26.03], [2.68, 6.27, 26.97], [2.9, 2.1, 26.5], [5.79, 0.03, 26.36], [5.86, 4.18, 26.04], [0.32, 5.97, 25.61], [0.48, 4.28, 27.73], [4.97, 7.11, 27.72], [2.26, 8.37, 7.41], [4.61, 12.57, 7.45], [0.14, 10.68, 8.59], [3.06, 14.73, 8.44], [3.06, 10.39, 8.43], [0.29, 16.75, 8.33], [5.86, 12.56, 8.76], [0.15, 14.44, 8.61], [4.9, 12.56, 10.27], [1.76, 12.55, 9.37], [4.31, 16.75, 10.06], [1.52, 8.41, 10.23], [2.95, 14.83, 11.45], [5.92, 10.34, 11.57], [0.0, 14.78, 11.57], [2.94, 12.56, 11.45], [2.96, 16.75, 11.44], [3.02, 10.3, 11.5], [1.61, 16.76, 12.84], [4.33, 16.7, 12.84], [1.36, 12.57, 13.09], [4.57, 12.62, 13.09], [5.89, 10.65, 14.41], [2.97, 14.66, 14.45], [2.97, 10.47, 14.45], [0.0, 8.38, 14.45], [0.0, 12.57, 14.45], [0.04, 14.49, 14.49], [4.57, 12.57, 15.81], [1.36, 12.51, 15.81], [4.32, 8.38, 16.05], [1.61, 8.43, 16.05], [2.93, 14.84, 17.37], [0.0, 10.47, 17.41], [0.0, 14.66, 17.41], [2.97, 12.57, 17.41], [2.97, 8.38, 17.41], [3.0, 10.3, 17.45], [1.61, 8.38, 18.77], [4.32, 16.7, 18.77], [1.36, 12.57, 19.02], [4.57, 12.62, 19.02], [5.89, 10.65, 20.34], [2.96, 14.66, 20.37], [2.96, 10.47, 20.37], [0.0, 8.38, 20.37], [0.0, 12.57, 20.37], [0.04, 14.49, 20.41], [4.57, 12.57, 21.73], [1.36, 12.51, 21.73], [4.32, 8.38, 21.98], [1.61, 8.43, 21.98], [2.94, 14.83, 23.3], [0.0, 10.38, 23.2], [0.01, 14.77, 23.25], [2.98, 12.55, 23.37], [2.98, 8.42, 23.37], [3.04, 10.33, 23.18], [1.68, 8.62, 24.73], [4.17, 16.69, 24.81], [1.07, 12.49, 24.7], [4.13, 12.44, 25.5], [5.79, 10.69, 26.39], [2.95, 14.67, 26.39], [2.95, 10.34, 26.77], [0.03, 8.27, 26.13], [-0.01, 12.54, 26.14], [5.68, 14.42, 26.08], [1.12, 12.75, 27.59], [1.74, 16.68, 27.52], [1.7, 8.25, 48.61], [4.51, 14.32, 48.1], [0.13, 8.7, 47.79], [1.01, 0.43, 47.74], [3.55, 2.96, 47.89], [5.31, 0.15, 48.52], [2.48, 5.69, 47.74], [3.03, 11.18, 47.67], [2.72, 16.53, 48.05], [4.3, 8.07, 48.09], [4.91, 12.35, 47.16], [2.2, 3.89, 47.17], [0.97, 2.23, 47.22], [0.3, 10.41, 47.09], [2.84, 7.42, 46.91], [4.24, 15.7, 47.02], [0.63, 7.54, 46.47], [0.44, 15.99, 46.47], [0.37, 4.6, 46.4], [1.07, 12.74, 46.13], [4.92, 2.65, 45.92], [2.13, 11.04, 46.12], [4.33, 6.66, 45.86], [2.69, 14.96, 45.91], [2.93, 3.77, 45.48], [2.62, 9.08, 45.87], [4.99, 14.3, 45.56], [3.6, 12.03, 45.3], [1.03, 14.46, 45.18], [0.09, 6.04, 45.19], [4.39, 0.36, 45.27], [2.07, 6.4, 45.14], [4.92, 4.69, 44.23], [1.44, 10.84, 44.08], [3.0, 5.09, 43.95], [3.99, 13.45, 44.02], [0.62, 15.87, 43.85], [2.04, 13.69, 43.68], [5.55, 2.1, 43.66], [0.04, 7.23, 43.58], [5.72, 13.01, 43.5], [1.23, 4.62, 43.56], [1.98, 8.67, 43.33], [4.94, 0.17, 43.4], [4.02, 15.17, 43.12], [3.39, 6.55, 42.84], [5.71, 3.71, 42.58], [1.26, 12.09, 42.59], [3.54, 3.71, 42.59], [3.43, 12.09, 42.59], [3.4, 0.87, 42.33], [4.02, 9.02, 42.06], [2.0, 15.66, 41.89], [4.97, 7.28, 41.88], [1.27, 2.86, 41.58], [5.7, 11.22, 41.6], [5.93, 0.22, 41.56], [5.55, 5.39, 41.54], [2.01, 10.54, 41.52], [0.6, 8.36, 41.29], [3.92, 10.78, 41.12], [3.05, 2.4, 41.12], [1.41, 13.39, 41.1], [4.96, 2.83, 40.92], [2.0, 0.97, 40.16], [4.38, 7.16, 39.99], [0.09, 1.4, 39.97], [0.96, 9.78, 39.98], [3.56, 12.19, 39.8], [4.97, 10.02, 39.57], [2.59, 15.17, 39.55], [2.96, 3.57, 39.53], [2.74, 9.34, 39.48], [4.24, 0.92, 39.51], [4.97, 4.89, 39.2], [2.0, 13.28, 39.21], [1.06, 11.54, 39.03], [0.43, 2.92, 38.75], [2.75, 0.08, 38.5], [4.22, 8.46, 38.51], [0.57, 0.08, 38.5], [0.47, 8.46, 38.51], [0.43, 14.0, 38.25], [1.06, 5.38, 37.98], [4.97, 12.02, 37.81], [2.0, 3.64, 37.8], [4.23, 15.99, 37.5], [2.74, 7.58, 37.52], [2.97, 13.34, 37.48], [2.59, 1.75, 37.46], [4.97, 6.9, 37.44], [3.56, 4.73, 37.21], [0.96, 7.14, 37.03], [0.08, 15.52, 37.04], [4.37, 9.75, 37.02], [2.0, 15.95, 36.84], [4.97, 14.09, 36.08], [1.41, 3.53, 35.91], [3.05, 14.52, 35.89], [3.92, 6.14, 35.89], [0.6, 8.56, 35.72], [2.0, 6.38, 35.49], [5.55, 11.53, 35.47], [5.93, 16.7, 35.45], [5.7, 5.7, 35.4], [1.27, 14.04, 35.43], [2.0, 1.26, 35.12], [4.97, 9.64, 35.13], [4.02, 7.9, 34.95], [3.39, 16.04, 34.67], [5.71, 13.2, 34.42], [1.26, 4.82, 34.42], [3.54, 13.2, 34.42], [3.43, 4.82, 34.42], [3.4, 10.36, 34.17], [4.05, 1.68, 33.9], [1.97, 8.29, 33.74], [4.99, 16.71, 33.67], [1.25, 12.34, 33.42], [5.72, 3.87, 33.48], [5.93, 9.67, 33.42], [5.53, 14.81, 33.35], [2.04, 3.23, 33.41], [0.68, 1.01, 33.16], [3.96, 3.41, 32.98], [3.02, 11.84, 33.01], [1.46, 6.07, 32.93], [4.92, 12.29, 32.74], [1.97, 10.42, 32.0], [4.65, 16.59, 31.76], [0.04, 10.82, 31.78], [1.04, 2.43, 31.88], [3.62, 4.87, 31.71], [5.03, 2.65, 31.41], [2.6, 7.78, 31.21], [2.86, 12.95, 31.3], [2.81, 2.02, 31.38], [4.17, 10.28, 31.37], [4.8, 14.24, 31.02], [2.09, 5.81, 30.98], [1.09, 4.15, 30.9], [0.28, 12.24, 30.53], [2.7, 9.49, 30.36], [4.31, 1.16, 30.15], [0.56, 9.43, 30.39], [0.54, 1.23, 30.28], [0.26, 6.53, 30.23], [0.87, 14.64, 29.78], [4.96, 4.48, 29.77], [1.98, 12.92, 29.58], [4.09, 9.03, 29.12], [2.85, 16.65, 29.94], [2.97, 5.69, 29.34], [2.41, 11.07, 29.21], [5.15, 16.71, 28.65], [3.42, 13.78, 28.8], [1.13, 16.44, 29.26], [5.77, 7.99, 29.15], [3.99, 2.48, 28.89], [1.36, 8.43, 28.11]], "largest_force_eV_per_A": 0.058}, "notes_on_the_results": {"warnings": ["Ba₂CaWO₆'s bare levels, and so the dipole, are those of its partly filled plane, and may be far from a real surface's. So may the line-up, where the crystals hardly bond.", "In the slab of CaTa₄O₁₁, the elements' potentials have shifted from the bulk's by amounts that differ by 0.28 eV, and their mean places its edges.", "The joined cell has rearranged, moving an atom of O in Ba₂CaWO₆ by 2.6 Å, and another search could end elsewhere.", "The crystals have begun to react or mix, and the values include that. These atoms have lost at least half of their shortest bonds to their own crystal, and are bonded to the other: 1 O of CaTa₄O₁₁ (from Ta to Ca).", "Alone, the slab of CaTa₄O₁₁ has rearranged, moving an atom of O by 1.9 Å. Its bare levels are that slab's, and the work is measured against it."]}, "run_times": ["structure search with the learned potential PET-MAD and D3 (300 atoms): 1,583 s on 16 vCPUs (AMD EPYC).", "r²SCAN+rVV10 potentials and edges of a bulk crystal in our DFT code, 2 runs (10 to 32 atoms): 14 to 16 s each on 16 vCPUs (AMD EPYC, Intel Xeon).", "HSE06 band edges of a bulk crystal in our DFT code (10 atoms): 11 s on 16 vCPUs (AMD EPYC).", "HSE06 band edges of a bulk crystal in our DFT code (32 atoms): 20 s on 60 vCPUs (AMD EPYC).", "r²SCAN+rVV10 relaxation of a slab in our DFT code, 2 runs (300 atoms): 954 to 1,390 s each on 60 vCPUs (AMD EPYC, Intel Xeon).", "r²SCAN+rVV10 single point of a slab in our DFT code, 2 runs (300 atoms): 256 to 424 s each on 60 vCPUs (AMD EPYC, Intel Xeon).", "r²SCAN+rVV10 relaxation of a slab in our DFT code, 3 runs (140 to 160 atoms): 366 to 479 s each on 16 vCPUs (AMD EPYC, Intel Xeon).", "r²SCAN+rVV10 single point of a slab in our DFT code, 3 runs (140 to 160 atoms): 99 to 429 s each on 16 vCPUs (AMD EPYC, Intel Xeon)."]}